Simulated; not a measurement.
{"formula": "AcRhF7", "space_group": "P2_1", "property": "magnetic ordering temperature, exchange couplings and magnons", "method": {"name": "r²SCAN fit to collinear orders' energies, with a classical Monte Carlo", "program": "The DFT code and UppASD 6.0.2", "known_error": "On insulators in our tests, it came within a quarter of the measured ordering temperature for 8 of 17, and was mostly too high."}, "notes": ["The couplings are from the energies of collinear orders, with the relaxed crystal held. 17 runs were made, in cells of up to 36 atoms. The k-meshes have 30 to 60 points.", "The Curie–Weiss temperature is much rougher than an ordering temperature, and can have the wrong sign where couplings compete.", "A coupling's neighbours are the number of such pairs that an atom of its first site has, on average.", "With the same couplings, quantum spins S would have mean-field and Curie–Weiss temperatures (S + 1)/S times as large as these classical ones.", "The values leave out spin–orbit coupling.", "The remaining notes are on the crystal's structure and ground state.", "The magnetic orders were compared without spin–orbit coupling, which is strong on Rh, and can change which is lowest.", "r²SCAN can choose the wrong magnetic order, or give one to a crystal that really has none."], "caution": "Some of these results are doubtful; see the notes after them.", "structure": {"cell": {"a": 6.766, "b": 5.133, "c": 8.435, "beta": 102.51}, "sites": [["Rh", "2a", 0.1985, 0, 0.2843], ["Ac", "2a", 0.3319, 1.008, 0.8187], ["F", "2a", -0.0215, 0.2135, 0.721], ["F", "2a", 0.0338, 0.7118, 0.732], ["F", "2a", 0.1584, -0.0114, 0.0484], ["F", "2a", 0.2378, 1.0094, 0.5196], ["F", "2a", 0.3736, 0.2879, 0.2852], ["F", "2a", 0.398, 0.5055, 0.9297], ["F", "2a", 0.428, 0.7836, 0.3064]], "relaxed_in": "r²SCAN", "starting_structure": "a guess, made by putting other elements into another crystal's structure, and relaxing or resizing it with learned potentials"}, "values": {"neel_temperature_K": null, "mean_field_temperature_K": 14, "curie_weiss_temperature_K": -13, "model_keeps_the_order": true, "magnon_bandwidth_meV": 7.1, "fastest_magnon_speed_km_per_s": 5.7, "mean_spins_with_what_they_induce_μB": {"Rh": 1.0}, "chief_couplings": [{"pair": "Rh–Rh", "distance_Å": 5.13, "neighbours": 2, "spins": "opposed", "J_meV": -1.74}, {"pair": "Rh–Rh", "distance_Å": 5.48, "neighbours": 2, "spins": "half opposed", "J_meV": 0.04}, {"pair": "Rh–Rh", "distance_Å": 5.59, "neighbours": 2, "spins": "half opposed", "J_meV": 0.02}, {"pair": "Rh–Rh", "distance_Å": 5.59, "neighbours": 2, "spins": "half opposed", "J_meV": 0.01}, {"pair": "Rh–Rh", "distance_Å": 6.77, "neighbours": 2, "spins": "parallel", "J_meV": 0.01}]}, "ground_state": {"method": "r²SCAN", "program": "dft", "energy_above_hull_meV_per_atom": 0, "magnetic_order": "antiferromagnetic"}, "notes_on_the_results": {"notes": ["They are fitted to E = −Σ J e·e over pairs of unit vectors, so a positive J favours parallel spins. There are 7 couplings, out to 8.4 Å, which take in those of longer bonds. Of the couplings, 2 are too small to tell from none, and taken as none. The fit misses the energies by 0.01 meV per spin, where those energies span 3.6 meV per spin.", "All of one atom's couplings add up to: Rh +3.51 meV. In such a sum each counts as positive where it favours this order. In the model, parallel spins lie 3.4 meV per spin above this order, with the structure held.", "In the model this order is stable against every small turn, so no spiral, canting or other order lies lower.", "In a classical Monte Carlo (UppASD) it orders at 1.00 K, against 14 K in mean field. Its couplings of over a twentieth of the strongest join the spins only into chains. The Monte Carlo's figure then rests on what little holds the order together, and on the shape of the sample that was simulated, so it isn't given as a value. Whether and where the real crystal orders would also depend on quantum fluctuations and on the anisotropy, which is left out.", "The magnons are from linear spin-wave theory without anisotropy. The lowest branch's long waves travel at up to 4.5 km/s. Another branch, with little or no gap, reaches 5.7 km/s, by the same theory in our own scripts. The second is taken as the magnons' speed.", "The remaining notes are on the crystal's structure and ground state.", "The crystal's relaxation moved far from the starting structure.", "Without a U, the gap in r²SCAN of a compound with moments on an open d shell can be several times too narrow."]}, "run_times": {"this_property": ["r²SCAN single point, 17 runs (spin-polarised): from 67 s (36 atoms, 36 k-points) to 2.7 min (36 atoms, 30 k-points) on 16 vCPUs, summing to 31 min.", "UppASD, classical Heisenberg Monte Carlo temperature scan with the model's ground state and spin waves (4 spins and 20 couplings per cell, supercells of some thousands of spins): 22 s on 16 vCPUs (AMD EPYC).", "Together these used 8.3 vCPU-hours."]}}